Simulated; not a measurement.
{"reaction": "PtH(CH3)(CO)2 + H2 → PtH2(CO)2 + CH4", "what": "Hydrogenolysis in the gas: one H of H2 takes the place of CH3 on Pt, and that leaves with the other.", "about": "One reaction of two uncharged molecules in the gas. The first is a precursor for atomic layer or chemical vapour deposition, a fragment of one or the product of its earlier exchanges, and the other a co-reactant, etchant, by-product or radical that it may meet. Such reactions run where doses overlap, and are only analogues of those on a surface. The reaction was listed by rule, so the same pair may react faster in another way, and its molecules may never have been made. Each is taken as a monomer, though some, such as BH3 and many of Al's, dimerise. Formulas show which atoms are joined, and no multiple bonds.", "method": {"program": "PySCF 2.15.1, in Gaussian basis sets with density fitting. Elements beyond Kr have scalar-relativistic core potentials, and lighter ones no relativity.", "search": "The learned potential OrbMol-v2 searched each molecule's shapes, conformers and spins. It sought the path from random guesses with the bonds half made, and by drawing the free molecules together, and followed each saddle down on both sides. Isomers of one complex are taken to interconvert freely.", "structures": "The lowest few forms of each molecule and the lowest path's saddles were relaxed in ωB97X-D3(BJ), in def2-TZVP with def2-SVP on C and H. So were that path's intermediates, and the reactants' complex and the deepest one where the potential binds them by over 34 kJ/mol, in one whole spin. That functional also gave the harmonic vibrations (by finite differences), the dipoles, the Mayer bond orders and the Hirshfeld charges, whose free atoms are spherical, spin-restricted Hartree–Fock ones.", "energies": "Single points on those structures in def2-TZVPD, with no counterpoise correction. ωB97M-V is the main method, and each molecule has the spin that is lowest in it. Open shells are unrestricted, and so is a singlet saddle, pair's complex or molecule with a partly filled d shell, where ωB97X-D3(BJ) finds that lower. Those states were tested for stability only in that functional, from which the others start. The d⁰ molecules of Cr, Ru and Os were tested too, unless a doubt says otherwise, but are taken as open shells only where all four functionals prefer that by 8 kJ/mol or more, since exact exchange favours it. Other singlet molecules are restricted and untested. r²SCAN has no exact exchange, and usually puts barriers too low. Spin–orbit coupling is left out, but for the levels of free O, OH and halogen atoms, which are from separate first-order PBE0 runs in our DFT code.", "CCSD(T)": "On restricted Hartree–Fock orbitals with a frozen core, in def2-TZVPP, plus MP2's change on going to def2-QZVPP. It isn't extrapolated to a complete basis. Transition metals' outer s and p shells, and the d shells of Ga to Br and In to I, are correlated in these valence bases with no counterpoise correction, which overbinds their saddles and complexes (by up to 26 kJ/mol, or 39%, in a few tests in MP2).", "thermal_terms": "Ideal gases at 1 bar, of rigid rotors with unscaled harmonic vibrations, each in one conformer. The entropy of modes under about 100 cm⁻¹ is damped by Grimme's formula. All the methods share these terms."}, "known_errors": ["Against measurements on small molecules, ωB97M-V missed three of our five marks. Its reaction enthalpies are off by 7 kJ/mol on average (8%) in 27 cases with no transition metal, which passed, and by 20 (24%) in 14 with one, which missed. Its 16 rates of abstraction are off threefold on average, which passed. Its 12 other rates are off twentyfold, and their changes between like cases by 106%, which missed. The worst are its only two of transition metals: Ti(NMe2)4 with NH3 is ten million times too slow, for no known reason, and Fe(CO)4 with H2, which changes spin, 20,000 times too fast. Its 20 activation energies are off by 7 kJ/mol (42%), which missed. In that order CCSD(T), which lacks that Ti case, is off by 6%, 16%, elevenfold, eightfold and 21%. Four more cases have no calculated rate. Nearly all the rates are of silanes and germanes, and none is of Mo, W, Ru, Rh or Ir, nor of an exchange between centres, a silylation, an addition to an oxo or a transfer of O.", "In 47 random cases with a rate, most of them small, a separate search from other random starts gave one over ten times higher in 1 (2%), by 300,000 times, and over ten times lower in 2.", "DFT refines only the potential's lowest saddle for a stage, unless that fails. "], "molecules": {"PtH(CH3)(CO)2": {"spin": "singlet", "reacting_bonds": ["Pt–C 2.09 Å, order 0.86"], "charges_e": ["Pt +0.19"], "dipole_D": 1.66, "symmetry_number": 1}, "H2": {"spin": "singlet", "reacting_bonds": ["H–H 0.76 Å, order 1.00"], "dipole_D": 0.0, "symmetry_number": 2}, "PtH2(CO)2": {"spin": "singlet", "reacting_bonds": ["Pt–H 1.60 Å, order 0.85"], "charges_e": ["Pt +0.11"], "dipole_D": 2.02, "symmetry_number": 2}, "CH4": {"spin": "singlet", "reacting_bonds": ["H–C 1.10 Å, order 1.00"], "dipole_D": 0.0, "symmetry_number": 12}}, "reaction_enthalpy_at_298_K_kJ_mol": {"ωB97M-V": -68.2, "PW6B95-D3(BJ)": -66.6, "PBE0-D3(BJ)": -66.4, "r²SCAN-D4": -63.1, "CCSD(T)": -61.1, "range": "7.1 kJ/mol, 11% of their mean size", "signs": "agree"}, "of_which_zero_point_kJ_mol": 14.3, "reaction_entropy_at_298_K_J_mol_K": 13.3, "ωB97M-V_reaction_free_energy_at_1_bar_kJ_mol": {"100 °C": -73.4, "200 °C": -74.8, "300 °C": -75.9, "400 °C": -76.8}, "paths": [{"whole_spin": "singlet", "tries": 240, "path": "None was found, which doesn't show that the reaction is slow."}], "run_times": ["search over shapes, conformers and spins, with the learned potential OrbMol-v2, 4 runs (2 to 10 atoms): 9 to 31 s each on 4 vCPUs (AMD EPYC, Intel Xeon).", "ωB97X-D3(BJ) relaxations and vibrations, and single points in four functionals, in PySCF (10 atoms): 398 s on 8 vCPUs (Intel Xeon).", "ωB97X-D3(BJ) relaxations and vibrations, and single points in four functionals, in PySCF, 2 runs (2 to 5 atoms): 8 to 15 s each on 4 vCPUs (AMD EPYC).", "ωB97X-D3(BJ) relaxations and vibrations, and single points in four functionals, in PySCF (7 atoms): 973 s on 16 vCPUs (AMD EPYC).", "search for a reaction's path, with the learned potential OrbMol-v2, 2 runs (12 atoms): 463 to 749 s each on 16 vCPUs (AMD EPYC).", "CCSD(T) in a triple-zeta basis, and MP2 in that and a quadruple-zeta one, in PySCF (10 atoms): 626 s on 16 vCPUs (AMD EPYC).", "CCSD(T) in a triple-zeta basis, and MP2 in that and a quadruple-zeta one, in PySCF, 2 runs (2 to 5 atoms): 4 to 7 s each on 4 vCPUs (AMD EPYC).", "CCSD(T) in a triple-zeta basis, and MP2 in that and a quadruple-zeta one, in PySCF (7 atoms): 341 s on 8 vCPUs (AMD EPYC)."]}